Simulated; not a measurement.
{"property": "local vibrational modes of a defect", "host": "silicon", "formula": "Si", "defect": "Au on a site of Si paired with an interstitial Li", "symbol": "Au_Si–Li_i", "charge": "0", "space_group_of_the_host": "Fd-3m", "series": ["Local modes of an interstitial Li paired with another defect, in silicon", "Local modes of Au_Si–Li_i in silicon, by charge", "Local modes of Au_Si–Li_i(0) across hosts"], "method": "Every value is calculated by DFT, and not measured, in the plane-wave PAW program VASP 6.6.1, and is in the meta-GGA r²SCAN unless it's under another method's name. The cell has 216 sites, on the lattice of r²SCAN in our DFT code, with one mean-value k-point, a cutoff of 500 eV and the PAW files Au_sv_GW, Li_sv_GW and Si. Each run began with a rough one in PBEsol. The form and spin that it starts from were the lowest at this charge in HSE06, in a search of many sites, shapes and spins in our DFT code, on an earlier build, in which this charge is stable for some Fermi levels. That leaves out states whose carrier spreads into the host's bands. Such a search misses a lower form in about 4% of cases. r²SCAN relaxed that start, and moved the light atom (Li#1) by ±0.02 Å along three axes. The other force constants began as the perfect supercell's in r²SCAN, with guessed springs for new bonds. Those that a local mode needs were then calculated, by further moves along it, until at least 95% of it lay along calculated moves. That analysis is by our own code. To compare methods, r²SCAN, the screened hybrid HSE06 and the GGAs PBEsol and RPBE were each set to relax the defect in a cell of 64 sites with one k-point, and to move one light atom there along its stiffest axis. All keep that one lattice. Each method's own would change its values. There is no dispersion term, spin–orbit coupling, temperature or zero-point expansion of the lattice.", "lab_check": "For modes of heavier atoms, r²SCAN passed a check against 45 measured lines in semiconductors, with none in an oxide. It found no mode for one. Its harmonic values of the rest were 2.0% off on average and 9% at worst, and its changes between defects in one host were 8% off, with the right sign in 269 of the 270 that were over 3%. HSE06 was about 2% off, and PBEsol and RPBE 3 to 4% too low. Over both H and heavier atoms, 45 isotope shifts were 4.6% off. Most of the measured lines were read in abstracts, reviews and tables, and no mode in a gap of the host's bands was among them.", "known_error": "In four defects in silicon, a 2×2×2 k-mesh changed the local modes in this cell by at most 1.3%. But it changed the two of H beside Pt by 6% and 25%, and H beside Ag didn't converge on it, so a defect with a deep level and a soft bond can be much further off. Harder PAW files at 950 eV changed 115 defects' modes by 0.5% on average and 7% at most. Moving every atom changed three defects' by at most 0.2%. A mode near a band's edge can count as local in one cell and not in another, and one can be missed if it's weakly localised, above all in a gap, or if it lies mostly on a displaced neighbour. Under 1,000 cm⁻¹ HSE06's values, which come from its forces, are now and then rough. ", "definitions": "A local mode here lies outside the perfect crystal's phonon bands (over 1% above their top, or in a gap and 2.5% clear of them), and has at least 30% of its kinetic energy on the light atoms and their neighbours. The defect's other atoms may have modes of their own, which are given apart, and only where they were calculated and lie over 2% above the bands. The point group is that of the atoms within about 3 Å of the defect, to 0.05 Å. Modes that it makes degenerate are given as one, at their mean, since the cell's shape and its k-points can split them, and can lower the point group too. Wavenumbers are harmonic unless they're called anharmonic, and are for each element's commonest isotope. Whether a mode shows in infrared absorption or Raman scattering isn't calculated. A light atom's force constants and own wavenumbers are with every other atom held, along its three principal axes, and aren't lines of a spectrum. Its quartiles are those of the wavenumbers among which its kinetic energy along that axis is shared once all atoms move. Inside the host's bands these are rough, since they rest mostly on the perfect crystal's force constants, and are no sharp lines. A small v is a vacancy.", "notes": ["In the search another spin lay within about 0.1 eV, so its spin is undecided."], "structure_in_r²SCAN": {"shape": "One Li lies between the sites, with 1 Au at 2.47 Å and 9 Si at 2.47 to 2.76 Å. One Au lies on a 4-fold site of Si, with 4 Si at 2.36 to 2.45 Å and 1 Li at 2.47 Å. Those two atoms are 2.47 Å apart.", "point_group": "C3v", "atoms_Å": {"Li#1": "0.000 0.000 0.000", "Si#2": "-1.435 1.403 1.437", "Si#3": "-1.437 -1.438 -1.401", "Si#4": "1.403 -1.436 1.438", "Au#5": "1.429 1.425 -1.426", "Si#6": "-0.044 -0.046 -2.705", "Si#7": "2.708 -0.045 0.047", "Si#8": "-0.042 2.708 0.046", "Si#9": "-2.753 -0.015 0.017", "Si#10": "-0.015 -2.754 0.017", "Si#11": "-0.016 -0.016 2.755"}, "largest_force_left_eV/Å": 0.007}, "electrons_in_r²SCAN": {"net_spin_μB": 2, "moments_in_the_atoms'_spheres_μB": {"Au#5": 0.21, "Si#6": 0.1, "Si#7": 0.1, "Si#8": 0.1}, "least_gap_within_one_spin_at_the_k_point_eV": 0.51, "energies_of_other_net_spins_above_it_unrelaxed_with_64_sites_and_one_k_point_eV": {"0 μB, with every electron paired (opposed spins weren't tried, and may lie lower)": 0.21, "4 μB": 1.34}}, "top_of_the_host's_phonon_bands_in_r²SCAN": "519 cm⁻¹, from the force constants of a perfect cell of 216 sites.", "local_modes": "In r²SCAN none was found about Li#1, whose motion is shared among the host's own modes, or only weakly localised.", "light_atoms_in_r²SCAN": [{"atom": "Li#1", "neighbours_Å": {"Si#2": 2.468, "Si#3": 2.469, "Si#4": 2.47, "Au#5": 2.472, "Si#6": 2.706, "Si#8": 2.709, "Si#7": 2.709, "Si#9": 2.753, "Si#10": 2.754, "Si#11": 2.755}, "principal_axes": [{"axis": "-0.58 -0.57 0.58", "force_constant_eV/Å²": 4.99, "own_wavenumber_cm⁻¹": 440, "quartiles_cm⁻¹": [410, 440, 480]}, {"axis": "-0.47 0.82 0.33", "force_constant_eV/Å²": 3.94, "own_wavenumber_cm⁻¹": 391, "quartiles_cm⁻¹": [340, 380, 420]}, {"axis": "-0.66 -0.08 -0.74", "force_constant_eV/Å²": 3.93, "own_wavenumber_cm⁻¹": 390, "quartiles_cm⁻¹": [340, 380, 420]}]}], "own_wavenumber_of_Li#1_along_its_stiffest_axis": {"by_method_with_64_sites_and_one_k_point_cm⁻¹": {"r²SCAN": 438, "HSE06": 439, "PBEsol": 430, "RPBE": 435}, "methods'_range_as_%_of_their_mean": 2.1}, "bonds_by_method_with_64_sites_and_one_k_point_Å": {"mean from Li#1 to Si#2, Si#3 and Si#4": {"r²SCAN": 2.458, "HSE06": 2.458, "PBEsol": 2.459, "RPBE": 2.462}}, "host_crystal": {"primitive_cell_Å": ["0.0000 2.7221 -2.7221", "-2.7221 -2.7221 0.0000", "0.0000 2.7221 2.7221"], "supercell_matrices": {"216 sites": [[-3, -6, -3], [-3, 0, 3], [-3, 0, -3]], "64 sites": [[-2, -4, -2], [-2, 0, 2], [-2, 0, -2]]}}, "run_times": ["r²SCAN relaxation, force constants and local modes, in VASP, in the main cell (217 atoms): 28,943 s on 32 vCPUs (AMD EPYC).", "r²SCAN relaxation and displacements, in VASP, in the small cell (65 atoms): 565 s on 16 vCPUs (AMD EPYC).", "HSE06 relaxation and displacements, in VASP, in the small cell (65 atoms): 1,274 s on 32 vCPUs (AMD EPYC).", "PBEsol relaxation and displacements, in VASP, in the small cell (65 atoms): 321 s on 16 vCPUs (AMD EPYC).", "RPBE relaxation and displacements, in VASP, in the small cell (65 atoms): 193 s on 16 vCPUs (AMD EPYC).", "r²SCAN single point at another spin, in VASP, in the small cell, 2 runs (65 atoms): 53 to 123 s each on 16 vCPUs (AMD EPYC, Intel Xeon)."]}